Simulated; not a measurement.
{"series": "Rh clusters on α-cristobalite SiO₂(101) with 4.9 NH₂ per nm²", "what_changes": "the number of atoms", "about": "These values are gathered from the members' own records, and the series may have further members that aren't given here. A pair of members is compared in the methods that have both. The methods disagree on it if two put it in opposite orders, each by more than any stated margin, and it's otherwise too close to tell if one is within that margin. Signs are counted likewise. A percentage is null where the mean size is within the margin. Agreement between methods doesn't show that they're right.", "quantities": [{"quantity": "heaped less flat, for the whole cluster (positive if flat is lower), in eV", "methods_and_checks": ["Slab DFT in our DFT code, on the lowest flat and heaped clusters that a search with learned potentials and DFT found. Each semilocal method relaxed those, and any hybrid's or VASP's values are single points. A positive binding is a gain. One that breaks or much stretches a bond of the slab counts as reacted, and is used only where no other was found, or where most clusters react. A cluster is heaped if an atom sits on top of others, or stands over 1.2 Å above one and clearly further from the slab, so an upright one counts. Any other is called flat, and can be tilted, puckered or even three-dimensional. Either may be a saddle. This method missed our own marks against measurements. In r²SCAN+rVV10, dimers' binding on metals had a median error of 47% (0.09 eV; always guessing the measured median gives 34%), too strong in 6 of 14, with the right sign in 10 of 11 changes over 0.1 eV. Lone atoms' binding, nearly all on metals, had a median error of 26% (0.53 eV; always guessing the measured median gives 15%), too strong in 21 of 26, with the right sign in 48 of 62 changes over 0.1 eV. Whether the flat cluster of six is the lower gave the observed wetting in 50 of 59 pairs, and wrongly said 'wets' in 9 and 'does not wet' in 0, while guessing that metals alone are wetted gets 50. No nitride, silica or passivated face was among these. The search can miss a form's lowest cluster, and the slab, its mesh or a sheet's cell can be too small. A search of twice the effort from another seed, on 25 random pairs whose surface mostly stays intact, ended over 0.1 eV lower for 8 of 129 structures and as much higher for 1 (by at most 1.2 eV, or 11% of that one's binding against free atoms). It found 6 forms that the first hadn't, and missed 3. With a denser mesh (and a metal one layer thicker) or a wider sheet, the binding per atom of 12 clusters of four against free atoms moved by at most 0.09 eV (2%). Heaped less flat moved by at most 0.11 eV (10% of its mean size), but for one case whose new search missed the lowest heap, by 2.0 eV."], "members": [{"member": "2 atoms", "note": "Its own record lists doubts.", "r²SCAN+rVV10": 0.86, "PBEsol": 1.55, "rev-vdW-DF2": 0.96, "HSE06+D3(BJ)": 0.8}, {"member": "3 atoms", "note": "A reacted structure lies 0.6 eV lower in r²SCAN+rVV10. Its own record lists doubts.", "r²SCAN+rVV10": -0.23, "PBEsol": -0.48, "rev-vdW-DF2": -0.3}, {"member": "4 atoms", "note": "Its flat form's atoms differ in height by 1.7 Å, so that form isn't a level layer. A reacted structure lies 0.6 eV lower in r²SCAN+rVV10. Its own record lists doubts.", "r²SCAN+rVV10": -0.57, "PBEsol": 0.09, "rev-vdW-DF2": -0.59, "HSE06+D3(BJ)": -0.57}, {"member": "5 atoms", "note": "Its flat form's atoms differ in height by 1.4 Å, so that form isn't a level layer. Its own record lists doubts.", "r²SCAN+rVV10": -0.91, "PBEsol": -1.0, "rev-vdW-DF2": -0.88}, {"member": "6 atoms", "note": "Its flat form's atoms differ in height by 1.5 Å, so that form isn't a level layer. Its own record lists doubts.", "r²SCAN+rVV10": -1.55, "PBEsol": -0.8, "rev-vdW-DF2": -1.08, "HSE06+D3(BJ)": -1.47}], "agreement": {"margin": 0.05, "all methods": {"on_each_member's_sign": {"agree": 4, "disagree": 1}, "on_each_pair's_order": {"agree": 8, "disagree": 2}}, "PBEsol against r²SCAN+rVV10": {"on_each_member's_sign": {"agree": 4, "disagree": 1}, "on_each_pair's_order": {"agree": 8, "disagree": 2}, "mean_difference": 0.352, "mean_absolute_difference_as_percent_of_the_mean_size": 59.2, "mean_absolute_difference_in_changes_between_members_as_percent_of_their_mean_size": 50.5}, "rev-vdW-DF2 against r²SCAN+rVV10": {"on_each_member's_sign": {"agree": 5, "disagree": 0}, "on_each_pair's_order": {"agree": 10, "disagree": 0}, "mean_difference": 0.102, "mean_absolute_difference_as_percent_of_the_mean_size": 16.7, "mean_absolute_difference_in_changes_between_members_as_percent_of_their_mean_size": 21.8}, "HSE06+D3(BJ) against r²SCAN+rVV10": {"on_each_member's_sign": {"agree": 3, "disagree": 0}, "on_each_pair's_order": {"agree": 3, "disagree": 0}, "mean_difference": 0.00667, "mean_absolute_difference_as_percent_of_the_mean_size": 4.7, "mean_absolute_difference_in_changes_between_members_as_percent_of_their_mean_size": 5.8}}}, {"quantity": "binding of the last atom, against a lone adatom, in eV", "methods_and_checks": ["Slab DFT in our DFT code, on the lowest flat and heaped clusters that a search with learned potentials and DFT found. Each semilocal method relaxed those, and any hybrid's or VASP's values are single points. A positive binding is a gain. One that breaks or much stretches a bond of the slab counts as reacted, and is used only where no other was found, or where most clusters react. A cluster is heaped if an atom sits on top of others, or stands over 1.2 Å above one and clearly further from the slab, so an upright one counts. Any other is called flat, and can be tilted, puckered or even three-dimensional. Either may be a saddle. This method missed our own marks against measurements. In r²SCAN+rVV10, dimers' binding on metals had a median error of 47% (0.09 eV; always guessing the measured median gives 34%), too strong in 6 of 14, with the right sign in 10 of 11 changes over 0.1 eV. Lone atoms' binding, nearly all on metals, had a median error of 26% (0.53 eV; always guessing the measured median gives 15%), too strong in 21 of 26, with the right sign in 48 of 62 changes over 0.1 eV. Whether the flat cluster of six is the lower gave the observed wetting in 50 of 59 pairs, and wrongly said 'wets' in 9 and 'does not wet' in 0, while guessing that metals alone are wetted gets 50. No nitride, silica or passivated face was among these. The search can miss a form's lowest cluster, and the slab, its mesh or a sheet's cell can be too small. A search of twice the effort from another seed, on 25 random pairs whose surface mostly stays intact, ended over 0.1 eV lower for 8 of 129 structures and as much higher for 1 (by at most 1.2 eV, or 11% of that one's binding against free atoms). It found 6 forms that the first hadn't, and missed 3. With a denser mesh (and a metal one layer thicker) or a wider sheet, the binding per atom of 12 clusters of four against free atoms moved by at most 0.09 eV (2%). Heaped less flat moved by at most 0.11 eV (10% of its mean size), but for one case whose new search missed the lowest heap, by 2.0 eV."], "members": [{"member": "2 atoms", "note": "Its own record lists doubts.", "r²SCAN+rVV10": 1.14, "PBEsol": 1.72, "rev-vdW-DF2": 1.43, "HSE06+D3(BJ)": 0.81}, {"member": "3 atoms", "note": "A reacted structure lies 0.6 eV lower in r²SCAN+rVV10. Its own record lists doubts.", "r²SCAN+rVV10": 0.41, "PBEsol": -0.09, "rev-vdW-DF2": 0.44}, {"member": "4 atoms", "note": "Its flat form's atoms differ in height by 1.7 Å, so that form isn't a level layer. A reacted structure lies 0.6 eV lower in r²SCAN+rVV10. Its own record lists doubts.", "r²SCAN+rVV10": 1.51, "PBEsol": 1.69, "rev-vdW-DF2": 1.74}, {"member": "5 atoms", "note": "Its flat form's atoms differ in height by 1.4 Å, so that form isn't a level layer. Its own record lists doubts.", "r²SCAN+rVV10": 1.57, "PBEsol": 1.82, "rev-vdW-DF2": 1.77}, {"member": "6 atoms", "note": "Its flat form's atoms differ in height by 1.5 Å, so that form isn't a level layer. Its own record lists doubts.", "r²SCAN+rVV10": 1.85, "PBEsol": 1.16, "rev-vdW-DF2": 1.49}], "agreement": {"margin": 0.05, "all methods": {"on_each_member's_sign": {"agree": 4, "disagree": 1}, "on_each_pair's_order": {"agree": 5, "disagree": 3, "too_close_to_tell": 2}}, "PBEsol against r²SCAN+rVV10": {"on_each_member's_sign": {"agree": 4, "disagree": 1}, "on_each_pair's_order": {"agree": 6, "disagree": 3, "too_close_to_tell": 1}, "mean_difference": -0.036, "mean_absolute_difference_as_percent_of_the_mean_size": 34.0, "mean_absolute_difference_in_changes_between_members_as_percent_of_their_mean_size": 99.4}, "rev-vdW-DF2 against r²SCAN+rVV10": {"on_each_member's_sign": {"agree": 5, "disagree": 0}, "on_each_pair's_order": {"agree": 7, "disagree": 2, "too_close_to_tell": 1}, "mean_difference": 0.078, "mean_absolute_difference_as_percent_of_the_mean_size": 17.1, "mean_absolute_difference_in_changes_between_members_as_percent_of_their_mean_size": 45.3}}}, {"quantity": "energy per atom over the bulk metal, in eV", "methods_and_checks": ["Slab DFT in our DFT code, on the lowest flat and heaped clusters that a search with learned potentials and DFT found. Each semilocal method relaxed those, and any hybrid's or VASP's values are single points. A positive binding is a gain. One that breaks or much stretches a bond of the slab counts as reacted, and is used only where no other was found, or where most clusters react. A cluster is heaped if an atom sits on top of others, or stands over 1.2 Å above one and clearly further from the slab, so an upright one counts. Any other is called flat, and can be tilted, puckered or even three-dimensional. Either may be a saddle. This method missed our own marks against measurements. In r²SCAN+rVV10, dimers' binding on metals had a median error of 47% (0.09 eV; always guessing the measured median gives 34%), too strong in 6 of 14, with the right sign in 10 of 11 changes over 0.1 eV. Lone atoms' binding, nearly all on metals, had a median error of 26% (0.53 eV; always guessing the measured median gives 15%), too strong in 21 of 26, with the right sign in 48 of 62 changes over 0.1 eV. Whether the flat cluster of six is the lower gave the observed wetting in 50 of 59 pairs, and wrongly said 'wets' in 9 and 'does not wet' in 0, while guessing that metals alone are wetted gets 50. No nitride, silica or passivated face was among these. The search can miss a form's lowest cluster, and the slab, its mesh or a sheet's cell can be too small. A search of twice the effort from another seed, on 25 random pairs whose surface mostly stays intact, ended over 0.1 eV lower for 8 of 129 structures and as much higher for 1 (by at most 1.2 eV, or 11% of that one's binding against free atoms). It found 6 forms that the first hadn't, and missed 3. With a denser mesh (and a metal one layer thicker) or a wider sheet, the binding per atom of 12 clusters of four against free atoms moved by at most 0.09 eV (2%). Heaped less flat moved by at most 0.11 eV (10% of its mean size), but for one case whose new search missed the lowest heap, by 2.0 eV."], "members": [{"member": "2 atoms", "note": "Its own record lists doubts.", "r²SCAN+rVV10": 2.99, "PBEsol": 2.83, "rev-vdW-DF2": 2.92}, {"member": "3 atoms", "note": "A reacted structure lies 0.6 eV lower in r²SCAN+rVV10. Its own record lists doubts.", "r²SCAN+rVV10": 3.04, "PBEsol": 3.15, "rev-vdW-DF2": 3.01}, {"member": "4 atoms", "note": "Its flat form's atoms differ in height by 1.7 Å, so that form isn't a level layer. A reacted structure lies 0.6 eV lower in r²SCAN+rVV10. Its own record lists doubts.", "r²SCAN+rVV10": 2.8, "PBEsol": 2.86, "rev-vdW-DF2": 2.74}, {"member": "5 atoms", "note": "Its flat form's atoms differ in height by 1.4 Å, so that form isn't a level layer. Its own record lists doubts.", "r²SCAN+rVV10": 2.63, "PBEsol": 2.66, "rev-vdW-DF2": 2.56}, {"member": "6 atoms", "note": "Its flat form's atoms differ in height by 1.5 Å, so that form isn't a level layer. Its own record lists doubts.", "r²SCAN+rVV10": 2.48, "PBEsol": 2.64, "rev-vdW-DF2": 2.49}], "agreement": {"margin": 0.04, "all methods": {"on_each_member's_sign": {"agree": 5, "disagree": 0}, "on_each_pair's_order": {"agree": 8, "disagree": 0, "too_close_to_tell": 2}}, "PBEsol against r²SCAN+rVV10": {"on_each_member's_sign": {"agree": 5, "disagree": 0}, "on_each_pair's_order": {"agree": 8, "disagree": 0, "too_close_to_tell": 2}, "mean_difference": 0.04, "mean_absolute_difference_as_percent_of_the_mean_size": 3.7, "mean_absolute_difference_in_changes_between_members_as_percent_of_their_mean_size": 48.6}, "rev-vdW-DF2 against r²SCAN+rVV10": {"on_each_member's_sign": {"agree": 5, "disagree": 0}, "on_each_pair's_order": {"agree": 10, "disagree": 0}, "mean_difference": -0.044, "mean_absolute_difference_as_percent_of_the_mean_size": 1.7, "mean_absolute_difference_in_changes_between_members_as_percent_of_their_mean_size": 13.5}}}]}